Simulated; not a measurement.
{"property": "nucleation of a metal on a surface: a small cluster, flat against heaped", "metal": "Ni", "atoms": 6, "substrate": "monolayer h-BN", "series": ["Ni clusters on monolayer h-BN, by the number of atoms", "Clusters of 6 atoms on monolayer h-BN, by the metal", "Clusters of 6 Ni atoms, by the substrate"], "slab": "It's one free-standing layer. Its cell has 50 atoms.", "method": "Plane-wave PAW DFT, with a dipole correction, a 2×2 k-mesh and 0.03 eV of Gaussian smearing, from which the energies are extrapolated to none. r²SCAN+rVV10 (cutoff 510 eV) chose the structures. PBEsol (510 eV) and rev-vdW-DF2 (510 eV) relaxed those again wherever they give a value, with no wider search. Each of these has its own lattice constant. HSE06+D3(BJ) (510 eV) gives single points on r²SCAN+rVV10's structures. In the DFT code each final energy had a search for lower electronic states with collinear spins, which doesn't try every magnetic order. There is no spin–orbit, zero-point or thermal term, and no vibrations were calculated. The free atom is in each method's lowest state, which needn't be the real atom's.", "search": "The learned potentials PET-MAD-S v1.6.0 and PET-OMat-S v1.0.0 (with D3) and a third one relaxed 490 random, grown and altered starts, and any that split or came within 4.3 Å of its periodic image was dropped. r²SCAN+rVV10 at 450 eV on a 1×1 k-mesh shifted off Γ began to relax 23 of their low structures, and went on with 5, of which 2 had the full settings. A potential also chose some of the relaxations' steps, but every structure here ends on DFT's own forces (at most 0.06 eV/Å, or 0.08 in the other relaxed methods).", "definitions": "A cluster is heaped if an atom sits on top of others, or stands over 1.2 Å above one and clearly further from the slab, so an upright one counts. Any other is called flat, and can be tilted, puckered or even three-dimensional. Either may be a saddle. One under which a bond of the slab has parted counts apart, as reacted. Reactions, alloying and defects weren't searched for. But for their difference, the energies are of the lower of flat and heaped, and a positive binding is a gain.", "known_errors": "This method missed our own marks against measurements. In r²SCAN+rVV10, dimers' binding on metals had a median error of 47% (0.09 eV; always guessing the measured median gives 34%), too strong in 6 of 14, with the right sign in 10 of 11 changes over 0.1 eV. Lone atoms' binding, nearly all on metals, had a median error of 26% (0.53 eV; always guessing the measured median gives 15%), too strong in 21 of 26, with the right sign in 48 of 62 changes over 0.1 eV. Whether the flat cluster of six is the lower gave the observed wetting in 50 of 59 pairs, and wrongly said 'wets' in 9 and 'does not wet' in 0, while guessing that metals alone are wetted gets 50. No nitride, silica or passivated face was among these. A search of twice the effort from another seed, on 25 random pairs of this sort, ended over 0.1 eV lower for 8 of 129 structures and as much higher for 1 (by at most 1.2 eV, or 11% of that one's binding against free atoms). It found 6 forms that the first hadn't, and missed 3. With a denser mesh (and a metal one layer thicker) or a wider sheet, the binding per atom of 12 clusters of four against free atoms moved by at most 0.09 eV (2%). Heaped less flat moved by at most 0.11 eV (10% of its mean size), but for one case whose new search missed the lowest heap, by 2.0 eV.", "doubts": ["Some of these results are doubtful; see the notes after them."], "note": "Its flat form's atoms differ in height by 1.1 Å, so that form isn't a level layer.", "energies_eV": {"heaped less flat, for the whole cluster (positive if flat is lower)": {"r²SCAN+rVV10": -1.01, "HSE06+D3(BJ)": -0.35}, "binding per atom, against lone adatoms": {"r²SCAN+rVV10": 2.03, "PBEsol": 1.73, "rev-vdW-DF2": 1.68, "HSE06+D3(BJ)": 1.72}, "binding of the last atom, against a lone adatom": {"r²SCAN+rVV10": 2.68, "PBEsol": 2.23, "rev-vdW-DF2": 2.16}, "energy per atom over the bulk metal": {"r²SCAN+rVV10": 2.17, "PBEsol": 2.2, "rev-vdW-DF2": 2.06}, "binding per atom, against free atoms": {"r²SCAN+rVV10": 2.68, "PBEsol": 3.25, "rev-vdW-DF2": 2.82, "HSE06+D3(BJ)": 1.95}, "binding against two clusters, of 4 and 2 atoms": {"r²SCAN+rVV10": 3.2, "PBEsol": 2.88, "rev-vdW-DF2": 2.66, "HSE06+D3(BJ)": 2.9}, "binding against two clusters, of 3 and 3 atoms": {"r²SCAN+rVV10": 3.28, "PBEsol": 3.14, "rev-vdW-DF2": 2.76}}, "agreement_on_the_sign": {"heaped less flat, for the whole cluster (positive if flat is lower)": "all 2 methods agree", "binding per atom, against lone adatoms": "all 4 methods agree"}, "changes_of_form": ["In PBEsol the flat cluster became heaped.", "In rev-vdW-DF2 the flat cluster became heaped."], "structures_in_r²SCAN+rVV10": {"surface_cell_ang": [[12.5, 0.0], [6.25, 10.82]], "flat": {"shape": "three-dimensional", "raised_atoms": 0, "distances_between_neighbours_ang": [2.2, 2.21, 2.26, 2.27, 2.31, 2.31, 2.31, 2.32, 2.35], "each_atom's_nearest_in_the_slab_ang": ["B 3.28", "N 2.07", "B 3.25", "B 3.30", "N 2.09, B 2.41", "N 2.08, B 2.34"], "heights_over_the_clean_slab's_highest_atom_but_H_ang": [3.2, 2.15, 3.18, 3.22, 2.11, 2.08], "largest_move_of_a_slab_atom_but_H_ang": 0.1, "bader_charge_e": 0.17, "atoms'_Hirshfeld_moments_muB": [1.2, 1.0, 1.2, 1.1, 0.8, 0.8], "moment_of_the_cell_muB": 6.0, "highest_filled_and_lowest_empty_level_on_the_mesh_from_the_vacuum_eV": [-4.34, -3.79], "binding_within_the_cluster_lifted_off_and_frozen_eV": 12.96, "binding_of_that_frozen_cluster_to_the_slab_eV": 2.13, "distance_to_its_periodic_image_ang": 8.9, "atoms_from_its_middle_ang": ["Ni 0.74 1.10 0.54", "Ni -1.08 2.07 -0.51", "Ni -1.34 0.01 0.52", "Ni 0.63 -1.20 0.57", "Ni 2.25 -0.09 -0.55", "Ni -1.20 -1.89 -0.58"], "nearest_slab_atoms_ang": ["N -1.20 2.11 -2.58", "N -1.20 -2.23 -2.62", "N 2.56 -0.05 -2.62", "B -1.20 -0.76 -2.63", "B 1.29 -0.79 -2.64", "B 0.06 1.38 -2.66", "B -1.20 3.57 -2.61", "B 2.55 1.40 -2.67", "B -2.47 1.38 -2.64", "B -2.47 -2.95 -2.64", "B 0.06 -2.95 -2.65", "B 3.81 -0.79 -2.64", "N -2.46 -0.05 -2.73", "N 0.05 -0.05 -2.75", "N 1.30 -2.23 -2.73", "N 1.30 2.11 -2.75", "N 0.05 4.28 -2.66", "N -3.70 -2.22 -2.67", "N -2.45 4.28 -2.62", "N 3.80 -2.22 -2.66", "N -3.71 2.11 -2.65"]}, "heaped": {"shape": "three-dimensional", "raised_atoms": 3, "distances_between_neighbours_ang": [2.3, 2.3, 2.3, 2.3, 2.31, 2.33, 2.33, 2.34, 2.34, 2.34, 2.36, 2.36, 3.27, 3.3, 3.3], "each_atom's_nearest_in_the_slab_ang": ["N 2.06", "B 3.92", "N 2.03", "B 3.85", "B 3.85", "N 2.06"], "heights_over_the_clean_slab's_highest_atom_but_H_ang": [2.18, 4.07, 2.14, 4.03, 4.03, 2.18], "largest_move_of_a_slab_atom_but_H_ang": 0.18, "bader_charge_e": 0.2, "atoms'_Hirshfeld_moments_muB": [0.9, 1.2, 0.8, 1.2, 1.2, 0.9], "moment_of_the_cell_muB": 6.0, "highest_filled_and_lowest_empty_level_on_the_mesh_from_the_vacuum_eV": [-4.0, -3.43], "binding_within_the_cluster_lifted_off_and_frozen_eV": 14.72, "binding_of_that_frozen_cluster_to_the_slab_eV": 1.38, "distance_to_its_periodic_image_ang": 10.1, "atoms_from_its_middle_ang": ["Ni -1.21 -0.65 -0.92", "Ni -1.13 0.66 0.96", "Ni 1.15 -0.67 -0.97", "Ni 1.19 0.65 0.92", "Ni 0.04 -1.36 0.93", "Ni -0.04 1.37 -0.93"], "nearest_slab_atoms_ang": ["N 1.20 -0.70 -2.99", "N -0.07 1.49 -2.98", "N -1.33 -0.70 -2.98", "B 1.21 0.76 -2.92", "B -0.06 -1.44 -2.92", "B -1.34 0.77 -2.94", "B 2.46 -1.43 -3.05", "B -0.07 2.94 -3.06", "B -2.59 -1.42 -3.05", "N 2.45 1.48 -3.10", "N -0.07 -2.87 -3.09", "N 3.69 -0.69 -3.11", "N 2.44 -2.86 -3.11", "N -2.58 1.48 -3.11", "N 1.19 3.64 -3.09", "N -2.57 -2.86 -3.09"]}}, "states_in_HSE06+D3(BJ)": {"flat": {"moment_of_the_cell_muB": 6.0, "highest_filled_and_lowest_empty_level_on_the_mesh_from_the_vacuum_eV": [-4.46, -2.87]}, "heaped": {"moment_of_the_cell_muB": 6.0, "highest_filled_and_lowest_empty_level_on_the_mesh_from_the_vacuum_eV": [-4.32, -2.82]}, "clean slab": {"band_edges_from_the_vacuum_on_a_3x3_mesh_through_Gamma_eV": [-6.57, -0.9]}, "D3's_part_of_heaped_less_flat_which_can_jump_with_coordination_eV": 0.34}, "lone_adatom": {"binding_against_the_free_atom_eV": {"r²SCAN+rVV10": 0.66, "PBEsol": 1.53, "rev-vdW-DF2": 1.14, "HSE06+D3(BJ)": 0.23}, "in_r²SCAN+rVV10": {"each_atom's_nearest_in_the_slab_ang": ["N 1.87"], "heights_over_the_clean_slab's_highest_atom_but_H_ang": [1.89], "largest_move_of_a_slab_atom_but_H_ang": 0.09, "bader_charge_e": 0.14, "atoms'_Hirshfeld_moments_muB": [0.1], "moment_of_the_cell_muB": 0.0, "highest_filled_and_lowest_empty_level_on_the_mesh_from_the_vacuum_eV": [-3.86, -2.54]}}, "free_atom's_unpaired_electrons": {"r²SCAN+rVV10": 2.0, "PBEsol": 2.0, "rev-vdW-DF2": 2.0, "HSE06+D3(BJ)": 2.0}, "bulk_metal_cohesive_energy_eV": {"r²SCAN+rVV10": 4.85, "PBEsol": 5.46, "rev-vdW-DF2": 4.88}, "clean_slab_in_r²SCAN+rVV10": {"band_edges_from_the_vacuum_on_a_3x3_mesh_through_Gamma_eV": [-6.04, -0.84]}, "other_runs": "Those of the lone adatom, the clean slab and the other references are in this pair's record of two atoms, and each smaller cluster's in its own.", "notes_on_the_results": {"doubts": ["The program questioned the state or energy of the flat cluster in PBEsol (unconfirmed_state) and the free atom in rev-vdW-DF2 (unconfirmed_state)."]}, "run_times": ["relaxations with a learned potential, and not DFT, 5 runs (56 atoms): 1 to 18 s each on one shared H100.", "search for a cluster's structures on the learned potential PET-MAD-S v1.6.0 (56 atoms): 370 s on 8 vCPUs (AMD EPYC).", "search for a cluster's structures on the learned potential PET-OMat-S v1.0.0 (56 atoms): 282 s on 8 vCPUs (AMD EPYC).", "r²SCAN+rVV10 points of a first look at a cluster, in the DFT code, 12 runs (56 atoms): 53 to 497 s each on 8 vCPUs (AMD EPYC, Intel Xeon).", "r²SCAN+rVV10 points of a first look at a cluster (first steps chosen on PET-MAD-S v1.6.0, corrected to them), in the DFT code, 7 runs (56 atoms): 53 to 123 s each on 8 vCPUs (AMD EPYC, Intel Xeon).", "r²SCAN+rVV10 points of a first look at a cluster (first steps chosen on PET-OMat-S v1.0.0, corrected to them), in the DFT code, 4 runs (56 atoms): 58 to 96 s each on 8 vCPUs (AMD EPYC, Intel Xeon).", "r²SCAN+rVV10 points that relax a cluster, in the DFT code, 3 runs (56 atoms): 151 to 189 s each on 8 vCPUs (AMD EPYC 9755, Intel Xeon).", "r²SCAN+rVV10 points that relax a cluster (first steps chosen on PET-MAD-S v1.6.0, corrected to them), in the DFT code, 2 runs (56 atoms): 143 to 150 s each on 8 vCPUs (AMD EPYC 9755, Intel Xeon).", "r²SCAN+rVV10 points that relax a cluster, with the search for lower states, in the DFT code (56 atoms): 539 s on 16 vCPUs (Intel Xeon).", "r²SCAN+rVV10 points that relax a cluster, with the search for lower states (first steps chosen on PET-MAD-S v1.6.0, corrected to them), in the DFT code (56 atoms): 2,309 s on 16 vCPUs (Intel Xeon).", "PBEsol points that relax a cluster, with the search for lower states, in the DFT code (56 atoms): 800 s on 16 vCPUs (Intel Xeon 6975P-C).", "rev-vdW-DF2 points that relax a cluster, with the search for lower states, in the DFT code (56 atoms): 457 s on 16 vCPUs (AMD EPYC).", "HSE06+D3(BJ) single point of a cluster on its slab, with the search for lower states, in the DFT code, 2 runs (56 atoms): 2,322 to 4,899 s each on 32 vCPUs (AMD EPYC, AMD EPYC 9755).", "r²SCAN+rVV10 single points of a cluster lifted off its slab, with the search for lower states, in the DFT code, 2 runs (6 atoms): 448 to 1,110 s each on 8 vCPUs (AMD EPYC 9755).", "PBEsol points that relax a cluster, with the search for lower states (first steps chosen on PET-MAD-S v1.6.0, corrected to them), in the DFT code (56 atoms): 157 s on 16 vCPUs (AMD EPYC).", "rev-vdW-DF2 points that relax a cluster, with the search for lower states (first steps chosen on PET-MAD-S v1.6.0, corrected to them), in the DFT code (56 atoms): 233 s on 16 vCPUs (AMD EPYC)."]}